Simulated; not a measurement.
{"formula": "TlZrPS5", "space_group": "P-1", "property": "effective masses", "method": {"name": "r²SCAN+rVV10 without spin–orbit coupling or phonons, as the bare bands' conductivity masses, averaged over each edge's carriers at 300 K", "program": "The DFT code and BoltzTraP2 26.3.1", "known_error": "In our tests against HSE06 with spin–orbit coupling, r²SCAN's mean masses were 8% off for the electrons of 12 semiconductors and 13% off for the holes of nine, which were mostly too light."}, "notes": ["A carrier's mass is the harmonic mean over directions.", "The distance to the next band is the least at one k-point, among the states within 0.1 eV of the edge.", "Coordinates of k are in the reciprocal axes of the conventional cell.", "The remaining notes are on the crystal's structure and ground state.", "The gap in r²SCAN+rVV10 is typically 20 to 30% too narrow, by our tests."], "values": {"electron_mass_mₑ": 1.3, "electron_masses_by_direction_mₑ": {"at 4° from b": 0.53, "at 14° from [10−1]": 4.5, "at 21° from the normal to the bc plane": 7.9}, "electron_density_of_states_mass_mₑ": 2.7, "effective_density_of_conduction_states_at_300_K_per_cm3": 1.1e+20, "conduction_bottom_at": "zone-boundary point k = (0, 0, 0.5)", "distance_to_the_next_conduction_band_eV": 0.25, "hole_mass_mₑ": 1.9, "hole_masses_by_direction_mₑ": {"at 21° from [1−1−1]": 0.94, "at 15° from [111]": 2.7, "at 13° from [01−1]": 6.3}, "hole_density_of_states_mass_mₑ": 3.5, "effective_density_of_valence_states_at_300_K_per_cm3": 1.6e+20, "valence_top_at": "near k = (0.43, −0.3, 0.17)", "distance_to_the_next_valence_band_eV": 0.1}, "structure": {"cell": {"a": 6.229, "b": 7.42, "c": 9.224, "alpha": 106.86, "beta": 97.42, "gamma": 91.41}, "sites": [["Tl", "2i", 0.2284, 0.1944, 0.4494], ["Zr", "2i", 0.0065, 0.7725, 0.0034], ["P", "2i", 0.2259, 0.6004, 0.2778], ["S", "2i", 0.1032, 0.4371, 0.8159], ["S", "2i", 0.1816, 0.9564, 0.8665], ["S", "2i", 0.2667, 0.6722, 0.504], ["S", "2i", 0.3575, 0.799, 0.1928], ["S", "2i", 0.3515, 0.3474, 0.1775]], "relaxed_in": "r²SCAN+rVV10", "starting_structure": "a guess, made by putting other elements into another crystal's structure, and relaxing or resizing it with learned potentials"}, "ground_state": {"method": "r²SCAN+rVV10", "program": "dft", "energy_above_hull_meV_per_atom": 0, "magnetic_order": "none"}, "run_times": {"this_property": ["r²SCAN+rVV10 single point with band energies, 5 runs (16 atoms, 24 k-points): from 5 s (bands at 74 k-points) to 14 s (bands at 320 k-points) on 16 vCPUs (AMD EPYC), summing to 52 s.", "r²SCAN+rVV10 single point with band energies (16 atoms, 24 k-points, bands at 2 k-points): 7 s on 4 vCPUs (AMD EPYC).", "BoltzTraP2, band interpolation and Boltzmann transport (16 atoms, 6 bands, 593 irreducible k-points): 7 s on 4 vCPUs (AMD EPYC).", "Together these used 15 vCPU-minutes."]}}